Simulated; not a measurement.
{"formula": "YScIr", "space_group": "Pnma", "property": "Bader charges", "method": {"name": "r²SCAN, with Bader's analysis of the density", "program": "our DFT code", "known_error": "In our tests on over 100 crystals, our DFT code's and VASP's mean charges of an element differed by 0.01 e in the median, and by about 0.3 e at most, in perchlorates, where our DFT code's match a calculation with all the electrons."}, "notes": ["A Bader charge is not an oxidation state: in a salt it's usually smaller, and in an alloy it also counts how the atoms share the space.", "Our own script averages the atoms' charges, and gives any maximum of the density on a bond between two like atoms of a non-metal or metalloid to those atoms.", "Electrons between the atoms, as in an electride, count as an atom's unless the density has a maximum there.", "The values leave out spin–orbit coupling."], "caution": "The crystal's structure or ground state is in some doubt; see the notes after the results.", "structure": {"cell": {"a": 7.097, "b": 4.211, "c": 8.822}, "sites": [["Y", "4c", 0.0127, 0.25, 0.1732], ["Sc", "4c", 0.1414, 0.25, 0.5642], ["Ir", "4c", 0.263, 0.25, 0.8955]], "relaxed_in": "r²SCAN", "starting_structure": "a guess, made by putting other elements into another crystal's structure, and relaxing or resizing it with learned potentials"}, "values": {"mean_charges_e": {"Y": 1.59, "Sc": 1.42, "Ir": -3.0}, "mean_basin_volumes_Å3": {"Y": 16.6, "Sc": 12.1, "Ir": 37.2}}, "ground_state": {"method": "r²SCAN", "program": "our DFT code", "energy_above_hull_meV_per_atom": 0, "magnetic_order": "none"}, "notes_on_the_results": {"notes": ["The remaining notes are on the crystal's structure and ground state.", "Learned potentials relaxed some other structures of this formula and put them higher, and DFT didn't calculate them, so one may still be lower."]}, "run_times": {"this_property": ["Our DFT code, r²SCAN single point with Bader charges (12 atoms, 320 k-points): 40 s on 4 vCPUs (AMD EPYC)."]}}